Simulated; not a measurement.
{"formula": "Ti4GeBi2", "space_group": "I4/mcm", "property": "magnetic ground state among collinear orders", "method": {"name": "r²SCAN", "program": "dft", "known_error": "On metals with no moment on V to Ni or in an f shell in our tests, it told rightly whether a magnet has a net moment or is an antiferromagnet in 4 of 7, gave moments to 7 of 18 that have no magnetic order, and made weak magnets' moments several times too large. Its competing phases and elements may have used any of our builds. Put on one zero, their energies agreed within 0.13 meV per atom in nine of ten, but about one magnetic run in fifty ended in another state."}, "notes": ["The moments are spins alone, and a site's is that within a sphere whose radius is about 0.4 of its atom's shortest bond.", "The values with spin–orbit coupling rest on a further run, with no atom moved and the spins started along c. All the others leave it out.", "r²SCAN can give a metal moments that are too large, or that the real one lacks, and can choose the wrong order."], "caution": "Some of these results are doubtful; see the notes after them.", "values": {"magnetic_order": "antiferromagnetic", "kind_of_order_is_decided_in_this_method": false, "net_moment_μB_per_formula_unit": 0.0, "site_moments_μB": {"Ti": [0.51, -0.51]}, "with_spin_orbit": {"sizes_of_spin_moments_μB": {"Ti": 0.53}}, "without_it_on_the_same_k_points": {"sizes_of_spin_moments_μB": {"Ti": 0.51}}, "list_of_orders": [{"order": "the ground state's order (spins opposed in half of the Ti–Ti pairs at 3.08 Å, all at 3.16 Å and all at 3.28 Å)", "energy_meV_per_magnetic_atom": -8.6}, {"order": "spins opposed in half of the Ti–Ti pairs at 3.08 Å, none at 3.16 Å and half at 3.28 Å", "energy_meV_per_magnetic_atom": -7.1}, {"order": "parallel spins", "energy_meV_per_magnetic_atom": -5.2}, {"order": "spins opposed in half of the Ti–Ti pairs at 3.08 Å, none at 3.16 Å and all at 3.28 Å", "energy_meV_per_magnetic_atom": -5.1}, {"order": "parallel spins (0.4 μB on Ti)", "energy_meV_per_magnetic_atom": 0}]}, "structure": {"cell": {"a": 10.535, "c": 5.017}, "sites": [["Ti", "16k", 0.0852, 0.2031, 0], ["Ge", "4a", 0, 0, 0.25], ["Bi", "8h", 0.1406, 0.6406, 0]], "relaxed_in": "r²SCAN", "starting_structure": "a guess, made by putting other elements into another crystal's structure, and relaxing or resizing it with learned potentials"}, "ground_state": {"method": "r²SCAN", "program": "dft", "energy_above_hull_meV_per_atom": 16}, "notes_on_the_results": {"notes": ["By their coarse meshes of k-points, the list's energies can be several meV off.", "The magnetic order is undecided, since the lowest states are too close to rank with confidence. One of them has a net moment of 1.0 μB per formula unit, and the values are for another. Spins are parallel out to 3.06 Å, and opposed in all of the Ti–Ti pairs at 3.09 Å and in all at 3.15 Å.", "This is the lowest state found from 33 collinear starts. The list's distances and energies, per Ti, are from rougher runs with fewer k-points, on the structure relaxed from parallel spins. With the two compared states relaxed and with the full k-points, this state lies 3.7 meV per Ti below parallel spins. The list leaves out further states, from −4.9 up."]}}